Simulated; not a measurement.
{"series": "Co clusters on TiN(111), with a full layer of O in the places of the next N", "what_changes": "the number of atoms", "about": "These values are gathered from the members' own records, and the series may have further members that aren't given here. A pair of members is compared in the methods that have both. The methods disagree on it if two put it in opposite orders, each by more than any stated margin, and it's otherwise too close to tell if one is within that margin. Signs are counted likewise. A percentage is null where the mean size is within the margin. Agreement between methods doesn't show that they're right.", "quantities": [{"quantity": "heaped less flat, for the whole cluster (positive if flat is lower), in eV", "methods_and_checks": ["Slab DFT in our DFT code, on the lowest flat and heaped clusters that a search with learned potentials and DFT found. Each semilocal method relaxed those, and any hybrid's or VASP's values are single points. A positive binding is a gain. One that breaks or much stretches a bond of the slab counts as reacted, and is used only where no other was found, or where most clusters react. A cluster is heaped if an atom sits on top of others, or stands over 1.2 Å above one and clearly further from the slab, so an upright one counts. Any other is called flat, and can be tilted, puckered or even three-dimensional. Either may be a saddle. This method missed our own marks against measurements. In r²SCAN+rVV10, dimers' binding on metals had a median error of 47% (0.09 eV; always guessing the measured median gives 34%), too strong in 6 of 14, with the right sign in 10 of 11 changes over 0.1 eV. Lone atoms' binding, nearly all on metals, had a median error of 26% (0.53 eV; always guessing the measured median gives 15%), too strong in 21 of 26, with the right sign in 48 of 62 changes over 0.1 eV. Whether the flat cluster of six is the lower gave the observed wetting in 50 of 59 pairs, and wrongly said 'wets' in 9 and 'does not wet' in 0, while guessing that metals alone are wetted gets 50. No nitride, silica or passivated face was among these. The search can miss a form's lowest cluster, and the slab, its mesh or a sheet's cell can be too small. A search of twice the effort from another seed, on 25 random pairs whose surface mostly stays intact, ended over 0.1 eV lower for 8 of 129 structures and as much higher for 1 (by at most 1.2 eV, or 11% of that one's binding against free atoms). It found 6 forms that the first hadn't, and missed 3. With a denser mesh (and a metal one layer thicker) or a wider sheet, the binding per atom of 12 clusters of four against free atoms moved by at most 0.09 eV (2%). Heaped less flat moved by at most 0.11 eV (10% of its mean size), but for one case whose new search missed the lowest heap, by 2.0 eV."], "members": [{"member": "2 atoms", "r²SCAN+rVV10": 0.73, "RPBE": 0.04}, {"member": "3 atoms", "note": "A reacted structure lies 0.4 eV lower in r²SCAN+rVV10. Its own record lists doubts.", "r²SCAN+rVV10": -0.04, "RPBE": 0.06}, {"member": "4 atoms", "note": "Its own record lists doubts.", "r²SCAN+rVV10": -0.43, "RPBE": -0.06}, {"member": "5 atoms", "note": "Its own record lists doubts.", "r²SCAN+rVV10": -0.38, "RPBE": -0.37}, {"member": "6 atoms", "note": "Its own record lists doubts.", "r²SCAN+rVV10": -0.51, "RPBE": -0.7}], "agreement": {"margin": 0.05, "RPBE against r²SCAN+rVV10": {"on_each_member's_sign": {"agree": 3, "disagree": 0, "too_close_to_tell": 2}, "on_each_pair's_order": {"agree": 8, "disagree": 0, "too_close_to_tell": 2}, "mean_difference": -0.08, "mean_absolute_difference_as_percent_of_the_mean_size": 65.1, "mean_absolute_difference_in_changes_between_members_as_percent_of_their_mean_size": 84.0}}}, {"quantity": "binding of the last atom, against a lone adatom, in eV", "methods_and_checks": ["Slab DFT in our DFT code, on the lowest flat and heaped clusters that a search with learned potentials and DFT found. Each semilocal method relaxed those, and any hybrid's or VASP's values are single points. A positive binding is a gain. One that breaks or much stretches a bond of the slab counts as reacted, and is used only where no other was found, or where most clusters react. A cluster is heaped if an atom sits on top of others, or stands over 1.2 Å above one and clearly further from the slab, so an upright one counts. Any other is called flat, and can be tilted, puckered or even three-dimensional. Either may be a saddle. This method missed our own marks against measurements. In r²SCAN+rVV10, dimers' binding on metals had a median error of 47% (0.09 eV; always guessing the measured median gives 34%), too strong in 6 of 14, with the right sign in 10 of 11 changes over 0.1 eV. Lone atoms' binding, nearly all on metals, had a median error of 26% (0.53 eV; always guessing the measured median gives 15%), too strong in 21 of 26, with the right sign in 48 of 62 changes over 0.1 eV. Whether the flat cluster of six is the lower gave the observed wetting in 50 of 59 pairs, and wrongly said 'wets' in 9 and 'does not wet' in 0, while guessing that metals alone are wetted gets 50. No nitride, silica or passivated face was among these. The search can miss a form's lowest cluster, and the slab, its mesh or a sheet's cell can be too small. A search of twice the effort from another seed, on 25 random pairs whose surface mostly stays intact, ended over 0.1 eV lower for 8 of 129 structures and as much higher for 1 (by at most 1.2 eV, or 11% of that one's binding against free atoms). It found 6 forms that the first hadn't, and missed 3. With a denser mesh (and a metal one layer thicker) or a wider sheet, the binding per atom of 12 clusters of four against free atoms moved by at most 0.09 eV (2%). Heaped less flat moved by at most 0.11 eV (10% of its mean size), but for one case whose new search missed the lowest heap, by 2.0 eV."], "members": [{"member": "2 atoms", "r²SCAN+rVV10": -0.35, "RPBE": -0.35}, {"member": "3 atoms", "note": "A reacted structure lies 0.4 eV lower in r²SCAN+rVV10. Its own record lists doubts.", "r²SCAN+rVV10": 0.23, "RPBE": 1.02}, {"member": "4 atoms", "note": "Its own record lists doubts.", "r²SCAN+rVV10": 0.67, "RPBE": 0.67}, {"member": "5 atoms", "note": "Its own record lists doubts.", "r²SCAN+rVV10": 0.42, "RPBE": 0.81}, {"member": "6 atoms", "note": "Its own record lists doubts.", "r²SCAN+rVV10": 0.79, "RPBE": 0.68}], "agreement": {"margin": 0.05, "RPBE against r²SCAN+rVV10": {"on_each_member's_sign": {"agree": 5, "disagree": 0}, "on_each_pair's_order": {"agree": 4, "disagree": 5, "too_close_to_tell": 1}, "mean_difference": 0.214, "mean_absolute_difference_as_percent_of_the_mean_size": 52.4, "mean_absolute_difference_in_changes_between_members_as_percent_of_their_mean_size": 80.5}}}, {"quantity": "energy per atom over the bulk metal, in eV", "methods_and_checks": ["Slab DFT in our DFT code, on the lowest flat and heaped clusters that a search with learned potentials and DFT found. Each semilocal method relaxed those, and any hybrid's or VASP's values are single points. A positive binding is a gain. One that breaks or much stretches a bond of the slab counts as reacted, and is used only where no other was found, or where most clusters react. A cluster is heaped if an atom sits on top of others, or stands over 1.2 Å above one and clearly further from the slab, so an upright one counts. Any other is called flat, and can be tilted, puckered or even three-dimensional. Either may be a saddle. This method missed our own marks against measurements. In r²SCAN+rVV10, dimers' binding on metals had a median error of 47% (0.09 eV; always guessing the measured median gives 34%), too strong in 6 of 14, with the right sign in 10 of 11 changes over 0.1 eV. Lone atoms' binding, nearly all on metals, had a median error of 26% (0.53 eV; always guessing the measured median gives 15%), too strong in 21 of 26, with the right sign in 48 of 62 changes over 0.1 eV. Whether the flat cluster of six is the lower gave the observed wetting in 50 of 59 pairs, and wrongly said 'wets' in 9 and 'does not wet' in 0, while guessing that metals alone are wetted gets 50. No nitride, silica or passivated face was among these. The search can miss a form's lowest cluster, and the slab, its mesh or a sheet's cell can be too small. A search of twice the effort from another seed, on 25 random pairs whose surface mostly stays intact, ended over 0.1 eV lower for 8 of 129 structures and as much higher for 1 (by at most 1.2 eV, or 11% of that one's binding against free atoms). It found 6 forms that the first hadn't, and missed 3. With a denser mesh (and a metal one layer thicker) or a wider sheet, the binding per atom of 12 clusters of four against free atoms moved by at most 0.09 eV (2%). Heaped less flat moved by at most 0.11 eV (10% of its mean size), but for one case whose new search missed the lowest heap, by 2.0 eV."], "members": [{"member": "2 atoms", "r²SCAN+rVV10": 2.21, "RPBE": 2.45}, {"member": "3 atoms", "note": "A reacted structure lies 0.4 eV lower in r²SCAN+rVV10. Its own record lists doubts.", "r²SCAN+rVV10": 2.07, "RPBE": 2.05}, {"member": "4 atoms", "note": "Its own record lists doubts.", "r²SCAN+rVV10": 1.89, "RPBE": 1.94}, {"member": "5 atoms", "note": "Its own record lists doubts.", "r²SCAN+rVV10": 1.84, "RPBE": 1.85}, {"member": "6 atoms", "note": "Its own record lists doubts.", "r²SCAN+rVV10": 1.74, "RPBE": 1.81}], "agreement": {"margin": 0.04, "RPBE against r²SCAN+rVV10": {"on_each_member's_sign": {"agree": 5, "disagree": 0}, "on_each_pair's_order": {"agree": 9, "disagree": 0, "too_close_to_tell": 1}, "mean_difference": 0.07, "mean_absolute_difference_as_percent_of_the_mean_size": 4.0, "mean_absolute_difference_in_changes_between_members_as_percent_of_their_mean_size": 49.6}}}]}